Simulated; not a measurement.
{"material": "I-42d CuAlSe₂(110) on R3m InSe(0001)", "family": "junctions of semiconductors and insulators", "design": {"substrate": "InSe R3m", "film": "CuAlSe2", "fit": 1}, "method": "One abrupt interface between two stoichiometric slabs in vacuum, at 0 K, with the film strained to the substrate. Indices are on the axes of each space group's standard setting. Each crystal was relaxed beforehand in r²SCAN+rVV10 in VASP. The learned potential PET-MAD ranked its faces and endings, and with D3 chose the arrangement, and but for magnetic metals and some other magnets set the film's thinning and inner displacements and each slab's far face, which DFT holds as they are. r²SCAN+rVV10 in our DFT code (PAW, 480 eV, dipole correction) relaxed up to 6 Å on each side of the interface, and the same atoms of each slab alone, for up to three pairs of endings. The values are those of the pair with the highest work of separation less the cost of its two cuts, which is the potential's less what the bare slabs gain in DFT. Band edges are those of the unstrained bulk crystals in HSE06, plus any spin–orbit shift from r²SCAN in VASP, lined up by the atoms' potentials in each slab's middle, and followed to the interface along any field there.", "check_against_measurements": {"summary": "The valence offsets were compared with published measurements on 103 pairs, whatever face was measured, and the conduction offsets on 40, many of them derived from measured gaps. They were 0.91 and 0.93 eV off (root mean square). Half of the valence offsets were within 0.38 eV, but 19 missed by over 1 eV, and the worst by 3.9 eV. Sorted afterwards, those with a face that is said to be made neutral by a partly filled plane, or with a warning of a field, did no better than predicting no change, and those with a gap of over 6 eV were about 1.2 eV off. The work and the dipole are unchecked. About a fifth of the library was added after this comparison: most of its magnets, ordered alloys and semimetals, every crystal of over 24 atoms, and those with Pr, Nd or a noble gas.", "properties": {"valence offset": {"bar": "missed, with a mean error in a change of 0.92 eV, against a bar of 0.35 and 1.76 for predicting no change", "least_change_taken_as_resolved": "0.95 eV"}, "conduction offset": {"bar": "missed, with a mean error in a change of 0.70 eV, against a bar of 0.35 and 1.42 for predicting no change", "least_change_taken_as_resolved": "0.95 eV"}}}, "known_limit": "Our DFT code often warns that a k-mesh, which is shifted off Γ, lacks the crystal's symmetry. For 107 bulk crystals with that warning, the HSE06 gaps were within 0.1 eV of VASP's. Its effect on the slabs is untested.", "warnings": ["Nothing tests how far the two crystals would react in time, or whether this interface could be grown. Other faces, endings or oxygen contents can give very different values."], "substrate": {"formula": "InSe", "space_group": "R3m", "lattice_lengths_A": [4.022, 4.022, 25.297], "face": "(0001)", "cells_in_the_ending": 1, "outer_planes_before_relaxing": "Se, In at 1.3 Å", "on_the_relaxed_bare_face": "each element's outermost atom lies at a depth of 0.0 Å for Se and 1.3 Å for In", "hse06_gap_eV": 1.12, "r2scan_rvv10_gap_without_spin_orbit_coupling_eV": 0.8, "spin_orbit_coupling_included": true, "bare_ionisation_energy_eV": 5.68, "bare_electron_affinity_eV": 4.55}, "film": {"formula": "CuAlSe2", "space_group": "I-42d", "lattice_lengths_A": [5.575, 5.575, 11.013], "face": "(110)", "cells_in_the_ending": 1, "outer_planes_before_relaxing": "CuAlSe₂, CuAlSe₂ at 2.0 Å", "on_the_relaxed_bare_face": "each element's outermost atom lies at a depth of 0.0 Å for Se, 0.9 Å for Cu and 1.0 Å for Al", "note": "The lattice lengths are the unstrained crystal's, and the bare levels the strained film's.", "hse06_gap_eV": 2.31, "r2scan_rvv10_gap_without_spin_orbit_coupling_eV": 1.52, "spin_orbit_coupling_included": true, "bare_ionisation_energy_eV": 6.09, "bare_electron_affinity_eV": 3.78}, "fit": "3 cells of CuAlSe₂(110) on 10 of InSe(0001), with [1-11] along [10-10], in 140.1 Å² and 264 atoms; the film is strained by +4.8% and +2.7% in the plane and −2.7% along its normal", "values": {"valence_offset_eV": -0.46, "conduction_offset_eV": 0.73, "work_of_separation_J_per_m2": 0.18, "shortest_distance_across_A": 3.51, "interface_dipole_eV": -0.04, "alignment": "straddling (type I), with the lower conduction edge in InSe and the higher valence edge in InSe"}, "standard_errors": {}, "definitions": {"valence_offset_eV": "The film's valence edge less the substrate's.", "conduction_offset_eV": "The film's conduction edge less the substrate's.", "work_of_separation_J_per_m2": "The energy to part the interface into two relaxed slabs, with the film still strained.", "shortest_distance_across_A": "The shortest distance between an atom of the substrate and one of the film.", "interface_dipole_eV": "How far joining raises the film's levels against the substrate's, from where a common vacuum level puts them."}, "search": ["the learned potential PET-MAD, with D3's dispersion, relaxed 32 placings, and has a work of separation of 0.19 J/m² for this one", "InSe ends, before relaxing and in one cell of its face, in Se, In at 1.3 Å", "CuAlSe₂ ends, before relaxing and in one cell of its face, in CuAlSe₂, CuAlSe₂ at 2.0 Å"], "other_endings": [], "bonding": "shortest distance across 3.51 Å (Se–Se, the film's atom first); contacts within 1.17 times their covalent radii and 0.7 Å of both atoms' shortest: none", "structure": {"cell_A": [[0.0, 6.966, 0.0], [-20.11, 0.0, 0.0], [0.0, 0.0, 60.48]], "symbols": "Se In In Se Se In In Se Se In In Se Se In In Se Se In In Se Se In In Se Se In In Se Se In In Se Se In In Se Se In In Se Se In In Se Se In In Se Se In In Se Se In In Se Se In In Se Se In In Se Se In In Se Se In In Se Se In In Se Se In In Se Se In In Se Se In In Se Se In In Se Se In In Se Se In In Se Se In In Se Se In In Se Se In In Se Se In In Se Se In In Se Se Cu Al Se Se Cu Al Se Se Cu Al Se Se Cu Al Se Se Cu Al Se Se Cu Al Se Se Cu Al Se Se Cu Al Se Se Cu Al Se Se Cu Al Se Se Cu Al Se Se Cu Al Se Se Cu Al Se Se Cu Al Se Se Cu Al Se Se Cu Al Se Se Cu Al Se Se Cu Al Se Se Cu Al Se Se Cu Al Se Se Cu Al Se Se Cu Al Se Se Cu Al Se Se Cu Al Se Se Cu Al Se Se Cu Al Se Se Cu Al Se Se Cu Al Se Se Cu Al Se Se Cu Al Se Se Cu Al Se Se Cu Al Se Se Cu Al Se Se Cu Al Se Se Cu Al Se Se Cu Al Se", "substrate_atoms": 120, "positions_from_the_learned_potential_A": [[-14.07, 3.49, 6.78], [-16.08, 2.33, 8.05], [-16.09, 2.32, 10.85], [-12.07, 0.0, 12.12], [-16.09, 2.32, 15.22], [-14.08, 1.16, 16.49], [-14.08, 1.16, 19.28], [-16.09, 2.32, 20.55], [-14.08, 1.16, 23.66], [-16.09, 0.0, 24.93], [-18.09, 3.49, 27.73], [-14.09, 1.18, 28.99], [-16.08, 0.01, 6.78], [-18.09, 5.81, 8.05], [-18.1, 5.81, 10.85], [-14.08, 3.48, 12.12], [-18.1, 5.81, 15.22], [-16.09, 4.64, 16.49], [-16.09, 4.64, 19.28], [-18.1, 5.81, 20.55], [-16.09, 4.64, 23.66], [-18.1, 3.48, 24.93], [-20.1, 0.02, 27.68], [-16.1, 4.67, 29.02], [-10.05, 3.49, 6.78], [-12.06, 2.33, 8.05], [-12.07, 2.32, 10.85], [-8.04, 0.0, 12.12], [-12.07, 2.32, 15.22], [-10.06, 1.16, 16.49], [-10.06, 1.16, 19.28], [-12.07, 2.32, 20.55], [-10.06, 1.16, 23.66], [-12.07, 0.0, 24.94], [-14.1, 3.5, 27.73], [-10.04, 1.15, 29.04], [-12.06, 0.01, 6.78], [-14.07, 5.81, 8.05], [-14.08, 5.81, 10.85], [-10.06, 3.48, 12.12], [-14.08, 5.81, 15.22], [-12.07, 4.64, 16.49], [-12.07, 4.64, 19.28], [-14.08, 5.81, 20.55], [-12.07, 4.64, 23.66], [-14.08, 3.48, 24.93], [-16.1, 0.01, 27.73], [-12.08, 4.64, 29.01], [-6.03, 3.49, 6.78], [-8.04, 2.33, 8.05], [-8.04, 2.32, 10.85], [-4.02, 0.0, 12.12], [-8.04, 2.32, 15.22], [-6.03, 1.16, 16.49], [-6.03, 1.16, 19.28], [-8.04, 2.32, 20.55], [-6.03, 1.16, 23.66], [-8.05, 0.0, 24.92], [-10.06, 3.46, 27.75], [-6.03, 1.13, 28.97], [-8.04, 0.01, 6.78], [-10.05, 5.81, 8.05], [-10.06, 5.81, 10.85], [-6.03, 3.48, 12.12], [-10.06, 5.81, 15.22], [-8.04, 4.64, 16.49], [-8.04, 4.64, 19.28], [-10.06, 5.81, 20.55], [-8.04, 4.64, 23.66], [-10.06, 3.48, 24.94], [-12.07, 0.01, 27.75], [-8.01, 4.62, 28.97], [-2.01, 3.49, 6.78], [-4.02, 2.33, 8.05], [-4.02, 2.32, 10.85], [-0.0, 0.0, 12.12], [-4.02, 2.32, 15.22], [-2.01, 1.16, 16.49], [-2.01, 1.16, 19.28], [-4.02, 2.32, 20.55], [-2.01, 1.16, 23.66], [-4.02, 6.96, 24.93], [-6.0, 3.46, 27.71], [-1.99, 1.17, 28.95], [-4.02, 0.01, 6.78], [-6.03, 5.81, 8.05], [-6.03, 5.81, 10.85], [-2.01, 3.48, 12.12], [-6.03, 5.81, 15.22], [-4.02, 4.64, 16.49], [-4.02, 4.64, 19.28], [-6.03, 5.81, 20.55], [-4.02, 4.64, 23.66], [-6.03, 3.48, 24.92], [-8.06, 6.95, 27.72], [-4.01, 4.62, 29.01], [-18.09, 3.49, 6.78], [-20.11, 2.33, 8.05], [-0.0, 2.32, 10.85], [-16.09, 0.0, 12.12], [-0.0, 2.32, 15.22], [-18.1, 1.16, 16.49], [-18.1, 1.16, 19.28], [0.0, 2.32, 20.55], [-18.1, 1.16, 23.66], [-20.11, 0.0, 24.91], [-2.03, 3.48, 27.68], [-18.13, 1.16, 28.99], [-20.11, 0.01, 6.78], [-2.01, 5.81, 8.05], [-2.01, 5.81, 10.85], [-18.1, 3.48, 12.12], [-2.01, 5.81, 15.22], [-20.11, 4.64, 16.49], [0.0, 4.64, 19.28], [-2.01, 5.81, 20.55], [-0.0, 4.64, 23.66], [-2.01, 3.48, 24.91], [-4.01, 6.93, 27.72], [-0.02, 4.66, 28.93], [-19.72, 1.12, 53.7], [-18.6, 6.21, 52.8], [-1.64, 1.48, 52.66], [-16.25, 5.77, 53.35], [-16.48, 2.26, 51.54], [-19.2, 2.15, 51.64], [-2.08, 4.7, 51.48], [-19.73, 4.59, 51.47], [-16.35, 5.8, 49.55], [-2.05, 1.19, 49.73], [-18.8, 5.78, 49.6], [-19.69, 1.09, 49.53], [-19.66, 4.63, 47.66], [-2.03, 4.68, 47.66], [-18.8, 2.35, 47.66], [-16.35, 2.32, 47.66], [-19.7, 1.16, 45.74], [-18.79, 5.84, 45.74], [-2.05, 1.18, 45.75], [-16.31, 5.79, 45.74], [-16.31, 2.31, 43.83], [-18.78, 2.36, 43.82], [-2.05, 4.67, 43.82], [-19.7, 4.65, 43.82], [-16.35, 5.81, 41.91], [-2.03, 1.2, 41.9], [-18.8, 5.83, 41.91], [-19.66, 1.15, 41.9], [-19.66, 4.63, 39.99], [-2.03, 4.68, 39.99], [-18.8, 2.35, 39.98], [-16.35, 2.32, 39.99], [-19.7, 1.16, 38.07], [-18.79, 5.84, 38.06], [-2.05, 1.18, 38.08], [-16.31, 5.79, 38.07], [-16.34, 2.26, 36.2], [-18.82, 2.34, 35.99], [-2.04, 4.63, 36.13], [-19.7, 4.64, 36.19], [-16.37, 5.76, 34.25], [-2.45, 1.03, 34.09], [-18.82, 5.87, 34.27], [-19.83, 1.09, 34.17], [-19.56, 4.61, 32.4], [-1.79, 5.01, 32.9], [-18.37, 2.63, 33.08], [-16.34, 2.26, 32.05], [-13.01, 3.44, 53.7], [-11.9, 1.57, 52.8], [-15.05, 3.8, 52.66], [-9.55, 1.12, 53.35], [-9.77, 4.58, 51.54], [-12.5, 4.47, 51.64], [-15.49, 0.06, 51.48], [-13.03, 6.91, 51.47], [-9.64, 1.16, 49.55], [-15.46, 3.51, 49.73], [-12.09, 1.14, 49.6], [-12.99, 3.42, 49.53], [-12.96, 6.96, 47.66], [-15.43, 0.03, 47.66], [-12.1, 4.67, 47.66], [-9.64, 4.65, 47.66], [-13.0, 3.49, 45.74], [-12.08, 1.2, 45.74], [-15.45, 3.51, 45.75], [-9.61, 1.15, 45.74], [-9.6, 4.63, 43.83], [-12.08, 4.68, 43.82], [-15.45, 0.02, 43.82], [-12.99, 0.0, 43.82], [-9.64, 1.16, 41.91], [-15.43, 3.52, 41.9], [-12.1, 1.18, 41.91], [-12.96, 3.47, 41.9], [-12.96, 6.96, 39.99], [-15.43, 0.03, 39.99], [-12.1, 4.67, 39.98], [-9.64, 4.65, 39.99], [-13.0, 3.49, 38.07], [-12.08, 1.2, 38.06], [-15.45, 3.51, 38.08], [-9.61, 1.15, 38.07], [-9.64, 4.58, 36.2], [-12.12, 4.66, 35.98], [-15.44, 6.95, 36.13], [-12.99, 6.96, 36.17], [-9.68, 1.12, 34.25], [-15.83, 3.34, 34.09], [-12.13, 1.21, 34.24], [-13.14, 3.41, 34.18], [-12.87, 6.92, 32.36], [-15.2, 0.37, 32.88], [-11.71, 4.95, 33.08], [-9.67, 4.57, 32.05], [-6.31, 5.76, 53.7], [-5.19, 3.89, 52.8], [-8.34, 6.12, 52.66], [-2.85, 3.45, 53.35], [-3.07, 6.91, 51.54], [-5.8, 6.8, 51.64], [-8.78, 2.38, 51.48], [-6.33, 2.27, 51.47], [-2.94, 3.48, 49.55], [-8.76, 5.83, 49.73], [-5.39, 3.46, 49.6], [-6.29, 5.74, 49.53], [-6.25, 2.31, 47.66], [-8.73, 2.36, 47.66], [-5.4, 0.02, 47.66], [-2.94, 0.0, 47.66], [-6.29, 5.81, 45.74], [-5.38, 3.52, 45.74], [-8.75, 5.83, 45.75], [-2.9, 3.47, 45.74], [-2.9, 6.96, 43.83], [-5.38, 0.03, 43.82], [-8.75, 2.35, 43.82], [-6.29, 2.32, 43.82], [-2.94, 3.49, 41.91], [-8.73, 5.84, 41.9], [-5.4, 3.51, 41.91], [-6.25, 5.79, 41.9], [-6.25, 2.31, 39.99], [-8.73, 2.36, 39.99], [-5.4, 0.02, 39.98], [-2.94, 0.0, 39.99], [-6.29, 5.81, 38.07], [-5.38, 3.52, 38.06], [-8.75, 5.83, 38.08], [-2.9, 3.47, 38.07], [-2.93, 6.9, 36.2], [-5.41, 0.02, 35.99], [-8.75, 2.31, 36.13], [-6.3, 2.32, 36.18], [-2.98, 3.44, 34.25], [-9.14, 5.66, 34.09], [-5.44, 3.56, 34.26], [-6.46, 5.75, 34.19], [-6.18, 2.31, 32.38], [-8.51, 2.7, 32.88], [-5.02, 0.32, 33.08], [-2.99, 6.88, 32.08]], "relaxed_positions_A": [[-14.07, 3.49, 6.78], [-16.08, 2.33, 8.05], [-16.09, 2.32, 10.85], [-12.07, 0.0, 12.12], [-16.09, 2.32, 15.22], [-14.08, 1.16, 16.49], [-14.08, 1.16, 19.28], [-16.09, 2.32, 20.55], [-14.08, 1.16, 23.66], [-16.09, 0.0, 24.93], [-18.09, 3.49, 27.72], [-14.09, 1.18, 28.98], [-16.08, 0.01, 6.78], [-18.09, 5.81, 8.05], [-18.1, 5.81, 10.85], [-14.08, 3.48, 12.12], [-18.1, 5.81, 15.22], [-16.09, 4.64, 16.49], [-16.09, 4.64, 19.28], [-18.1, 5.81, 20.55], [-16.09, 4.64, 23.66], [-18.1, 3.48, 24.93], [-20.11, 0.02, 27.67], [-16.1, 4.67, 29.01], [-10.05, 3.49, 6.78], [-12.06, 2.33, 8.05], [-12.07, 2.32, 10.85], [-8.04, 0.0, 12.12], [-12.07, 2.32, 15.22], [-10.06, 1.16, 16.49], [-10.06, 1.16, 19.28], [-12.07, 2.32, 20.55], [-10.06, 1.16, 23.66], [-12.06, 0.0, 24.94], [-14.1, 3.5, 27.72], [-10.05, 1.15, 29.03], [-12.06, 0.01, 6.78], [-14.07, 5.81, 8.05], [-14.08, 5.81, 10.85], [-10.06, 3.48, 12.12], [-14.08, 5.81, 15.22], [-12.07, 4.64, 16.49], [-12.07, 4.64, 19.28], [-14.08, 5.81, 20.55], [-12.07, 4.64, 23.66], [-14.08, 3.49, 24.93], [-16.1, 0.01, 27.72], [-12.08, 4.64, 29.0], [-6.03, 3.49, 6.78], [-8.04, 2.33, 8.05], [-8.04, 2.32, 10.85], [-4.02, 0.0, 12.12], [-8.04, 2.32, 15.22], [-6.03, 1.16, 16.49], [-6.03, 1.16, 19.28], [-8.04, 2.32, 20.55], [-6.03, 1.16, 23.66], [-8.05, 0.0, 24.92], [-10.05, 3.46, 27.74], [-6.02, 1.12, 28.95], [-8.04, 0.01, 6.78], [-10.05, 5.81, 8.05], [-10.06, 5.81, 10.85], [-6.03, 3.48, 12.12], [-10.06, 5.81, 15.22], [-8.04, 4.64, 16.49], [-8.04, 4.64, 19.28], [-10.06, 5.81, 20.55], [-8.04, 4.64, 23.66], [-10.06, 3.48, 24.94], [-12.07, 0.01, 27.74], [-8.01, 4.62, 28.96], [-2.01, 3.49, 6.78], [-4.02, 2.33, 8.05], [-4.02, 2.32, 10.85], [0.0, 0.0, 12.12], [-4.02, 2.32, 15.22], [-2.01, 1.16, 16.49], [-2.01, 1.16, 19.28], [-4.02, 2.32, 20.55], [-2.01, 1.16, 23.66], [-4.02, 6.96, 24.93], [-6.0, 3.46, 27.7], [-1.99, 1.18, 28.94], [-4.02, 0.01, 6.78], [-6.03, 5.81, 8.05], [-6.03, 5.81, 10.85], [-2.01, 3.48, 12.12], [-6.03, 5.81, 15.22], [-4.02, 4.64, 16.49], [-4.02, 4.64, 19.28], [-6.03, 5.81, 20.55], [-4.02, 4.64, 23.66], [-6.03, 3.48, 24.92], [-8.06, 6.95, 27.71], [-4.01, 4.62, 29.0], [-18.09, 3.49, 6.78], [-20.11, 2.33, 8.05], [0.0, 2.32, 10.85], [-16.09, 0.0, 12.12], [0.0, 2.32, 15.22], [-18.1, 1.16, 16.49], [-18.1, 1.16, 19.28], [0.0, 2.32, 20.55], [-18.1, 1.16, 23.66], [-20.11, 0.0, 24.91], [-2.03, 3.49, 27.67], [-18.12, 1.16, 28.98], [-20.11, 0.01, 6.78], [-2.01, 5.81, 8.05], [-2.01, 5.81, 10.85], [-18.1, 3.48, 12.12], [-2.01, 5.81, 15.22], [-20.11, 4.64, 16.49], [0.0, 4.64, 19.28], [-2.01, 5.81, 20.55], [0.0, 4.64, 23.66], [-2.02, 3.49, 24.91], [-4.0, 6.93, 27.71], [-0.02, 4.66, 28.92], [-19.72, 1.11, 53.71], [-18.6, 6.21, 52.81], [-1.64, 1.47, 52.67], [-16.25, 5.76, 53.36], [-16.47, 2.26, 51.55], [-19.2, 2.15, 51.65], [-2.08, 4.7, 51.49], [-19.73, 4.58, 51.48], [-16.35, 5.8, 49.56], [-2.05, 1.18, 49.74], [-18.8, 5.78, 49.61], [-19.69, 1.09, 49.54], [-19.66, 4.63, 47.67], [-2.02, 4.67, 47.67], [-18.8, 2.34, 47.66], [-16.34, 2.32, 47.67], [-19.7, 1.16, 45.75], [-18.78, 5.84, 45.75], [-2.04, 1.18, 45.76], [-16.31, 5.79, 45.75], [-16.31, 2.31, 43.84], [-18.78, 2.35, 43.83], [-2.04, 4.66, 43.83], [-19.7, 4.64, 43.83], [-16.35, 5.8, 41.92], [-2.03, 1.19, 41.91], [-18.8, 5.82, 41.92], [-19.66, 1.14, 41.91], [-19.66, 4.63, 40.0], [-2.02, 4.67, 40.0], [-18.8, 2.34, 39.99], [-16.34, 2.32, 39.99], [-19.7, 1.16, 38.08], [-18.78, 5.84, 38.07], [-2.04, 1.18, 38.08], [-16.31, 5.79, 38.08], [-16.34, 2.26, 36.2], [-18.83, 2.33, 36.02], [-2.04, 4.63, 36.14], [-19.7, 4.64, 36.18], [-16.37, 5.76, 34.25], [-2.45, 1.04, 34.09], [-18.82, 5.86, 34.26], [-19.82, 1.09, 34.18], [-19.57, 4.6, 32.39], [-1.8, 5.01, 32.88], [-18.37, 2.63, 33.08], [-16.32, 2.28, 32.05], [-13.01, 3.43, 53.71], [-11.89, 1.56, 52.81], [-15.05, 3.8, 52.67], [-9.55, 1.12, 53.36], [-9.77, 4.58, 51.55], [-12.5, 4.47, 51.65], [-15.48, 0.05, 51.49], [-13.03, 6.9, 51.48], [-9.64, 1.15, 49.56], [-15.46, 3.5, 49.74], [-12.09, 1.13, 49.61], [-12.99, 3.41, 49.54], [-12.95, 6.95, 47.67], [-15.43, 0.03, 47.67], [-12.1, 4.66, 47.66], [-9.64, 4.64, 47.67], [-12.99, 3.48, 45.75], [-12.08, 1.19, 45.75], [-15.45, 3.5, 45.76], [-9.6, 1.14, 45.75], [-9.6, 4.63, 43.84], [-12.08, 4.67, 43.83], [-15.45, 0.02, 43.83], [-12.99, -0.0, 43.83], [-9.64, 1.16, 41.92], [-15.43, 3.51, 41.91], [-12.1, 1.18, 41.92], [-12.96, 3.47, 41.91], [-12.95, 6.95, 40.0], [-15.43, 0.03, 40.0], [-12.1, 4.66, 39.99], [-9.64, 4.64, 39.99], [-12.99, 3.48, 38.08], [-12.08, 1.19, 38.07], [-15.45, 3.5, 38.08], [-9.6, 1.14, 38.08], [-9.64, 4.58, 36.2], [-12.13, 4.65, 36.02], [-15.44, 6.95, 36.14], [-12.99, 6.96, 36.17], [-9.68, 1.12, 34.25], [-15.82, 3.34, 34.09], [-12.14, 1.2, 34.23], [-13.13, 3.41, 34.19], [-12.89, 6.92, 32.34], [-15.22, 0.37, 32.86], [-11.71, 4.95, 33.05], [-9.66, 4.6, 32.06], [-6.31, 5.75, 53.71], [-5.19, 3.88, 52.81], [-8.34, 6.12, 52.67], [-2.85, 3.44, 53.36], [-3.07, 6.9, 51.55], [-5.79, 6.79, 51.65], [-8.78, 2.38, 51.49], [-6.32, 2.26, 51.48], [-2.94, 3.48, 49.56], [-8.76, 5.83, 49.74], [-5.39, 3.46, 49.61], [-6.28, 5.73, 49.54], [-6.25, 2.31, 47.67], [-8.73, 2.35, 47.67], [-5.4, 0.02, 47.66], [-2.94, -0.0, 47.67], [-6.29, 5.8, 45.75], [-5.38, 3.51, 45.75], [-8.75, 5.82, 45.76], [-2.9, 3.47, 45.75], [-2.9, 6.95, 43.84], [-5.38, 0.03, 43.83], [-8.75, 2.34, 43.83], [-6.29, 2.32, 43.83], [-2.94, 3.48, 41.92], [-8.73, 5.84, 41.91], [-5.4, 3.5, 41.92], [-6.25, 5.79, 41.91], [-6.25, 2.31, 40.0], [-8.73, 2.35, 40.0], [-5.4, 0.02, 39.99], [-2.94, -0.0, 39.99], [-6.29, 5.8, 38.08], [-5.38, 3.51, 38.07], [-8.75, 5.82, 38.08], [-2.9, 3.47, 38.08], [-2.93, 6.9, 36.2], [-5.43, 0.01, 36.02], [-8.75, 2.3, 36.14], [-6.29, 2.32, 36.18], [-2.98, 3.44, 34.26], [-9.14, 5.67, 34.1], [-5.44, 3.55, 34.25], [-6.44, 5.75, 34.2], [-6.19, 2.31, 32.37], [-8.53, 2.7, 32.86], [-5.02, 0.32, 33.08], [-2.97, 6.89, 32.08]], "largest_force_eV_per_A": 0.02}, "notes_on_the_results": {"warnings": ["In the slab of CuAlSe₂, the elements' potentials have shifted from the bulk's by amounts that differ by 0.30 eV, and their mean places its edges."]}, "run_times": ["structure search with the learned potential PET-MAD and D3 (264 atoms): 352 s on 16 vCPUs (AMD EPYC).", "r²SCAN+rVV10 potentials and edges of a bulk crystal in our DFT code, 2 runs (4 to 8 atoms): 7 to 8 s each on 16 vCPUs (AMD EPYC, Intel Xeon).", "HSE06 band edges of a bulk crystal in our DFT code, 2 runs (4 to 8 atoms): 10 to 13 s each on 16 vCPUs (AMD EPYC).", "r²SCAN+rVV10 relaxation of a slab in our DFT code, 3 runs (120 to 264 atoms): 197 to 850 s each on 16 vCPUs (AMD EPYC, Intel Xeon).", "r²SCAN+rVV10 single point of a slab in our DFT code (264 atoms): 423 s on 60 vCPUs (AMD EPYC).", "r²SCAN+rVV10 single point of a slab in our DFT code, 2 runs (120 to 144 atoms): 158 to 165 s each on 16 vCPUs (AMD EPYC)."]}